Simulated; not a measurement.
{"property": "segregation of a dopant, solute or vacancy to a planar fault", "host": "ZnSe", "host_structure": "zinc-blende", "fault": "coherent twin boundary on (1 1 1)", "guest": "As on a site of Se, at a charge of −1", "series": ["Guests on sites of Se at the coherent twin boundary on (1 1 1) in zinc-blende ZnSe"], "definition": "A segregation energy is that of the cell with the guest at a site, less that with it at the reference, 7.8 Å from the fault's middle. A negative one means that the fault binds the guest. The twin is a rotated one, which keeps the crystal's polarity. The cell has a uniform background of opposite charge, and no free carriers. The record is for this charge alone, which needn't be the stable one. The fault is polar: in r²SCAN an electron's potential energy steps by +0.006 eV across it, as the height rises towards the cation face. So a negative guest lies 0.006 eV higher anywhere above the fault, until free carriers screen the step. Its energies are shifted to count from the crystal on the other side, with the repeated cell's own field taken out. Every method takes r²SCAN's step, so they agree more than they otherwise would.", "method": "r²SCAN, with plane waves and PAW, in a fixed periodic cell of 240 sites, in which the faults lie 16 Å apart and the guest 13.9 Å from its images. The learned potential PET-MAD, which knows no charge, relaxed 20 starts, with the guest or its neighbours pushed off each site. r²SCAN relaxed every atom, from each ideal site, shaken and without symmetry. The plane waves faded out smoothly about a cutoff of 450 eV, with Gaussian smearing of 0.01 eV, and energies are taken to zero width. The k-mesh was 2×2×1, shifted off Γ. The DFT code's search for lower electronic states ran on each final structure, and included magnetic ones. HSE06 and PBEsol repeated the main sites as single points on r²SCAN's structures, at 300 and 300 eV. The structures were scaled by 0.994 for PBEsol, which brings the pure host to that functional's own volume. There is no spin–orbit coupling, and no vibration or temperature. Neighbours are listed out to 2.99 Å, or to 1.22 times the nearest one's distance if that is more.", "known_errors": "No segregation energy has been checked against a measurement. Wider or longer cells moved ten guests' energies by 0.003 eV (3%) on average, and at most by 0.019. A search with about three times the starts, and harder shakes, changed one of 32 cases drawn at random by over 0.01 eV: an interstitial H, by 0.08. None of those guests had a lone pair.", "segregation_energy_on_the_site_nearest_the_fault's_middle_eV": {"r2SCAN": 0.019, "HSE06": 0.017, "PBEsol": 0.018}, "agreement": "The methods agree on the sign. They span 0.002, or 11% of their mean size.", "lowest_site_near_the_fault": {"height_ang": -2.05, "segregation_energy_eV": {"r2SCAN": 0.006, "HSE06": 0.004, "PBEsol": 0.006}}, "sites": [{"height_ang": 1.23, "segregation_energy_eV": {"r2SCAN": 0.019, "HSE06": 0.017, "PBEsol": 0.018}, "r2SCAN": {"without_the_guest": {"stacking": "hexagonal", "neighbours_ang": "3 Zn at 2.454, 1 Zn at 2.459", "bader_charge_e": -0.84}, "neighbours_ang": "3 Zn at 2.357, 1 Zn at 2.362", "move_off_the_site_ang": 0.0, "bader_charge_e": -0.81, "gap_on_a_mesh_that_misses_the_band_edges_eV": 2.05}}, {"height_ang": -2.05, "segregation_energy_eV": {"r2SCAN": 0.006, "HSE06": 0.004, "PBEsol": 0.006}, "r2SCAN": {"without_the_guest": {"stacking": "cubic", "neighbours_ang": "4 Zn at 2.455", "bader_charge_e": -0.84}, "neighbours_ang": "4 Zn at 2.358", "move_off_the_site_ang": 0.0, "bader_charge_e": -0.81, "gap_on_a_mesh_that_misses_the_band_edges_eV": 2.05}}, {"height_ang": 4.5, "segregation_energy_eV": {"r2SCAN": 0.006}, "r2SCAN": {"without_the_guest": {"stacking": "cubic", "neighbours_ang": "4 Zn at 2.454", "bader_charge_e": -0.84}, "neighbours_ang": "4 Zn at 2.356", "move_off_the_site_ang": 0.0, "bader_charge_e": -0.81, "gap_on_a_mesh_that_misses_the_band_edges_eV": 2.06}}, {"height_ang": -5.32, "segregation_energy_eV": {"r2SCAN": 0.0}, "r2SCAN": {"without_the_guest": {"stacking": "cubic", "neighbours_ang": "4 Zn at 2.454", "bader_charge_e": -0.84}, "neighbours_ang": "4 Zn at 2.356", "move_off_the_site_ang": 0.0, "bader_charge_e": -0.81, "gap_on_a_mesh_that_misses_the_band_edges_eV": 2.06}}, {"height_ang": 7.77, "role": "the reference", "stands_at_eV": 0.006, "r2SCAN": {"without_the_guest": {"stacking": "cubic", "neighbours_ang": "4 Zn at 2.454", "bader_charge_e": -0.84}, "neighbours_ang": "4 Zn at 2.356", "move_off_the_site_ang": 0.0, "bader_charge_e": -0.81, "gap_on_a_mesh_that_misses_the_band_edges_eV": 2.06}}], "clean_fault_r2SCAN": {"energy_mJ_per_m2": 9.2, "expansion_along_the_normal_ang": 0.012, "volume_for_each_site_ang3": 22.76}, "perfect_crystal_r2SCAN": {"space_group": "F-43m (216)", "unstrained_cell_to_which_the_indices_refer": {"a_ang": 5.667, "b_ang": 5.667, "c_ang": 5.667, "alpha": 90.0, "beta": 90.0, "gamma": 90.0}, "bulk_modulus_at_fixed_shape_and_sites_GPa": 65, "unstrained_gap_eV": 1.88}, "structures_r2SCAN": {"about": "The atoms are those nearest the guest, in Å from it, with z along the fault's normal.", "cell_ang": [[12.021, -6.94, 0.0], [0.0, 13.88, 0.0], [0.0, 0.0, 32.739]], "at_a_height_of_1.23_ang": ["As 0.000 0.000 0.000", "Zn 1.925 1.111 0.784", "Zn 0.000 -2.223 0.785", "Zn -1.925 1.112 0.785", "Zn 0.000 0.000 -2.362", "Se 2.022 3.473 0.003", "Se 4.018 0.014 0.003", "Se -1.997 -3.487 0.003", "Se 1.997 -3.486 0.003", "Se -4.018 0.014 0.003", "Se -2.021 3.473 0.003", "Se 2.019 1.165 3.277", "Se 0.000 -2.331 3.277", "Se -2.019 1.166 3.277", "Se 2.001 1.155 -3.306", "Se 0.000 -2.310 -3.307", "Se -2.001 1.156 -3.307"], "at_the_reference": ["As 0.000 0.000 0.000", "Zn 1.926 1.112 0.779", "Zn 0.000 -2.224 0.779", "Zn -1.926 1.112 0.779", "Zn 0.000 0.000 -2.357", "Se 2.018 3.475 0.005", "Se 4.018 0.010 0.005", "Se 2.000 -3.485 0.005", "Se -4.018 0.010 0.005", "Se -2.018 3.475 0.005", "Se 2.018 1.165 3.274", "Se -2.000 -3.485 0.005", "Se 0.000 -2.331 3.275", "Se -2.019 1.165 3.274", "Se -2.002 -1.156 -3.290", "Se 2.002 -1.156 -3.290", "Se 0.000 2.312 -3.290"]}, "run_times": ["r²SCAN relaxation of the perfect crystal, in the DFT code (2 atoms): 9 s on 8 vCPUs (AMD EPYC).", "r²SCAN relaxation of a fault, with single points of it and of the perfect crystal, in the DFT code, 2 runs (20 to 44 atoms): 309 to 900 s each on 16 vCPUs (Intel Xeon).", "a search of a guest's sites and forms on the learned potential PET-MAD (240 atoms): 118 s on 16 vCPUs (AMD EPYC).", "r²SCAN runs of the wide cell without a guest, in the DFT code, 2 runs (240 atoms): 72 to 770 s each on 16 vCPUs (Intel Xeon).", "r²SCAN relaxation and single point of a guest at one site, in the DFT code, 5 runs (240 atoms): 1,087 to 2,944 s each on 16 vCPUs (AMD EPYC, Intel Xeon).", "HSE06 single points on r²SCAN's structures, in the DFT code (240 atoms): 3,753 s on 32 vCPUs (AMD EPYC).", "PBEsol search for the perfect crystal's volume, in the DFT code (2 atoms): 4 s on 8 vCPUs (AMD EPYC).", "PBEsol single points on r²SCAN's structures, in the DFT code, 3 runs (240 atoms): 445 to 542 s each on 16 vCPUs (AMD EPYC 9755, Intel Xeon 6975P-C)."]}